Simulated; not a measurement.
{"formula": "La7BiBr12", "space_group": "R-3m", "property": "plasma frequency and Fermi velocity", "method": {"name": "r²SCAN+rVV10", "program": "The DFT code and BoltzTraP2 26.3.1", "known_error": "In our tests on 28 metals, its plasma frequencies missed the measured ones by 13% in the median and were mostly too high, most of all in the magnets Fe and FeSn, at 1.7 and 2.6 times the measured."}, "notes": ["BoltzTraP2 interpolated the bands from 328 irreducible k-points. The sums over the Fermi surface are at 300 K, without spin–orbit coupling. The plasma frequency is Drude's, unscreened. All electrons are taken to have one mean free path λ, which isn't calculated. Correlations that make electrons heavier are left out."], "values": {"plasma_frequency_eV": 1.94, "rms_fermi_velocity_1e5_m_per_s": 4.2, "resistivity_times_mean_free_path_1e-16_ohm_m2": 57.6, "lowest_plasma_frequency_eV": 1.91, "highest_plasma_frequency_eV": 1.96, "resistivity_times_mean_free_path_along_best_axis_1e-16_ohm_m2": 56.4, "resistivity_times_mean_free_path_along_worst_axis_1e-16_ohm_m2": 58.3}, "structure": {"cell": {"a": 15.663, "c": 8.506}, "sites": [["La", "3a", 0, 0, 0], ["La", "18h", 0.1036, 0.8964, 0.2545], ["Bi", "3b", 0, 0, 0.5], ["Br", "18g", 0.2652, 0, 0.5], ["Br", "18h", 0.1072, 0.8928, 0.8823]], "relaxed_in": "r²SCAN+rVV10", "starting_structure": "a guess, made by putting other elements into a known structure and scaling its cell"}, "ground_state": {"method": "r²SCAN+rVV10", "program": "dft", "energy_above_hull_meV_per_atom": 75, "magnetic_order": "none"}, "notes_on_the_results": {"notes": ["The plasma frequency is 1.96 eV in the ab plane and 1.91 along c, with a root mean square of 1.94. On their own k-mesh, these sums have 0.25 states per eV and atom at the Fermi level.", "The resistivity times λ is 58.3 × 10⁻¹⁶ Ω m² in the ab plane and 56.4 along c, with a harmonic mean of 57.6.", "The remaining notes are on the crystal's structure and ground state.", "The crystal's relaxation began in space group R-3 with 20 atoms in the primitive cell, and ended within 0.03 Å of the higher symmetry of space group R-3m."]}, "run_times": {"this_property": ["r²SCAN+rVV10 single point with band energies, 7 runs (20 atoms, 80 k-points): from 19 s (bands at 26 k-points) to 2.1 min (bands at 320 k-points) on 16 vCPUs (Intel Xeon), summing to 9.5 min.", "BoltzTraP2, band interpolation and Boltzmann transport, 4 runs (20 atoms, 6 bands): from 2 s (52 irreducible k-points) to 4 s (328 irreducible k-points) on 4 vCPUs (AMD EPYC), summing to 12 s.", "Together these used 2.5 vCPU-hours."]}}